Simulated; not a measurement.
{"series": "Ir clusters on Ge(100)-(2×1), with one H on each dimer atom", "what_changes": "the number of atoms", "about": "These values are gathered from the members' own records, and the series may have further members that aren't given here. A pair of members is compared in the methods that have both. The methods disagree on it if two put it in opposite orders, each by more than any stated margin, and it's otherwise too close to tell if one is within that margin. Signs are counted likewise. A percentage is null where the mean size is within the margin. Agreement between methods doesn't show that they're right.", "quantities": [{"quantity": "energy per atom over the bulk metal, in eV", "methods_and_checks": ["Slab DFT in our DFT code, on the lowest flat and heaped clusters that a search with learned potentials and DFT found. Each semilocal method relaxed those, and any hybrid's or VASP's values are single points. A positive binding is a gain. One that breaks or much stretches a bond of the slab counts as reacted, and is used only where no other was found, or where most clusters react. A cluster is heaped if an atom sits on top of others, or stands over 1.2 Å above one and clearly further from the slab, so an upright one counts. Any other is called flat, and can be tilted, puckered or even three-dimensional. Either may be a saddle. This method missed our own marks against measurements. In r²SCAN+rVV10, dimers' binding on metals had a median error of 47% (0.09 eV; always guessing the measured median gives 34%), too strong in 6 of 14, with the right sign in 10 of 11 changes over 0.1 eV. Lone atoms' binding, nearly all on metals, had a median error of 26% (0.53 eV; always guessing the measured median gives 15%), too strong in 21 of 26, with the right sign in 48 of 62 changes over 0.1 eV. Whether the flat cluster of six is the lower gave the observed wetting in 50 of 59 pairs, and wrongly said 'wets' in 9 and 'does not wet' in 0, while guessing that metals alone are wetted gets 50. No nitride, silica or passivated face was among these. The search can miss a form's lowest cluster, and the slab, its mesh or a sheet's cell can be too small. A search of twice the effort from another seed, on 25 random pairs whose surface mostly stays intact, ended over 0.1 eV lower for 8 of 129 structures and as much higher for 1 (by at most 1.2 eV, or 11% of that one's binding against free atoms). It found 6 forms that the first hadn't, and missed 3. With a denser mesh (and a metal one layer thicker) or a wider sheet, the binding per atom of 12 clusters of four against free atoms moved by at most 0.09 eV (2%). Heaped less flat moved by at most 0.11 eV (10% of its mean size), but for one case whose new search missed the lowest heap, by 2.0 eV."], "members": [{"member": "2 atoms", "note": "The surface reacts, and a lower structure may well have been missed.", "r²SCAN+rVV10": 1.3, "PBEsol": 1.14, "rev-vdW-DF2": 1.1}, {"member": "3 atoms", "note": "The surface reacts, and a lower structure may well have been missed.", "r²SCAN+rVV10": 1.13, "PBEsol": 1.0, "rev-vdW-DF2": 0.94}], "agreement": {"margin": 0.04, "all methods": {"on_each_member's_sign": {"agree": 2, "disagree": 0}, "on_each_pair's_order": {"agree": 1, "disagree": 0}}, "PBEsol against r²SCAN+rVV10": {"on_each_member's_sign": {"agree": 2, "disagree": 0}, "on_each_pair's_order": {"agree": 1, "disagree": 0}, "mean_difference": -0.145, "mean_absolute_difference_as_percent_of_the_mean_size": 11.9, "mean_absolute_difference_in_changes_between_members_as_percent_of_their_mean_size": 17.6}, "rev-vdW-DF2 against r²SCAN+rVV10": {"on_each_member's_sign": {"agree": 2, "disagree": 0}, "on_each_pair's_order": {"agree": 1, "disagree": 0}, "mean_difference": -0.195, "mean_absolute_difference_as_percent_of_the_mean_size": 16.0, "mean_absolute_difference_in_changes_between_members_as_percent_of_their_mean_size": 5.9}}}]}